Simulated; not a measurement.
{"material": "Fm-3m Co(100) on Pm-3m ScF₃(100)", "family": "metals on semiconductors and insulators", "design": {"substrate": "ScF3", "film": "Co Fm-3m", "fit": 1}, "method": "One abrupt interface between two stoichiometric slabs in vacuum, at 0 K, with the film strained to the substrate. Indices are on the axes of each space group's standard setting. Each crystal was relaxed beforehand in r²SCAN+rVV10 in VASP. The learned potential PET-MAD ranked its faces and endings, and with D3 chose the arrangement, and but for magnetic metals and some other magnets set the film's thinning and inner displacements and each slab's far face, which DFT holds as they are. r²SCAN+rVV10 in our DFT code (PAW, 480 eV, dipole correction) relaxed up to 6 Å on each side of the interface, and the same atoms of each slab alone, for up to three pairs of endings. The values are those of the pair with the highest work of separation less the cost of its two cuts, which is the potential's less what the bare slabs gain in DFT. Band edges are those of the unstrained bulk crystals in HSE06, plus any spin–orbit shift from r²SCAN in VASP, lined up by the atoms' potentials in each slab's middle, and followed to the interface along any field there.", "check_against_measurements": {"summary": "The barriers were compared with published measurements on 249 pairs, whatever face was measured and with a pair's two barriers related by its measured gap, and were 0.45 eV off for electrons and 0.53 for holes (root mean square), with the largest misses on wide gaps. Their differences between two substrates under one metal beat predicting none, though for electrons only narrowly without the gaps of over 5 eV, but those between two metals on one substrate didn't: they were 0.44 eV off against 0.38, though 70% of those measured at 0.2 eV or more had the right sign. The works were compared with those of 62 pairs, mostly from liquid drops on ceramics or glass and then raised by 28% (the median by which the solid metals' calculated surface energies exceed their liquids' measured surface tensions), and were 0.76 J/m² too high on average, most of all on nitrides, SiC and diamond, and their differences were worse than predicting none (1.04 against 0.54 J/m²). The dipole is unchecked. Where two metals' barriers were calculated to differ by 0.65 eV or more, the measured difference was typically a third of that, so a ranking of metals is the calculation's, and may not hold in real contacts. The 25 electron barriers that were calculated at 0.6 eV or less, with 1.5 eV or more for holes, were 0.5 eV too low on average. About a fifth of the library was added after this comparison: most of its magnets, ordered alloys and semimetals, every crystal of over 24 atoms, and those with Pr, Nd or a noble gas. Eleven electron barriers with those metals, seven of them Cr's, were then 0.77 eV off, or 0.43 without Cr on BN, which was 2.2 eV too low. Three more were stopped unfinished.", "properties": {"electron barrier": {"bar": "missed, with an error in a change of substrate of 0.63 eV, against a bar of 0.40 and 1.31 for predicting no change", "least_change_taken_as_resolved": "0.65 eV"}, "hole barrier": {"bar": "missed, with an error in a change of substrate of 0.80 eV, against a bar of 0.40 and 1.71 for predicting no change", "least_change_taken_as_resolved": "0.8 eV"}}, "failed": {"a barrier's change between two metals on one substrate": "an error of 0.44 eV, against a bar of 0.40 and 0.38 for predicting no change", "work of separation": "an error in a change of 1.04 J/m², against a bar of 0.45 and 0.54 for predicting no change"}}, "warnings": ["Nothing tests how far the two crystals would react in time, or whether this interface could be grown. Other faces, endings or oxygen contents can give very different values."], "caution": "Some of these results are doubtful; see the notes after them.", "substrate": {"formula": "ScF3", "space_group": "Pm-3m", "lattice_lengths_A": [4.032, 4.032, 4.032], "face": "(100)", "cells_in_the_ending": 2, "outer_planes_before_relaxing": "F, Sc₂F₄ at 2.0 Å", "on_the_relaxed_bare_face": "each element's outermost atom lies at a depth of 0.0 Å for F and 1.8 Å for Sc", "hse06_gap_eV": 8.79, "r2scan_rvv10_gap_without_spin_orbit_coupling_eV": 6.98, "spin_orbit_coupling_included": false, "bare_ionisation_energy_eV": 11.94, "bare_electron_affinity_eV": 3.15}, "film": {"formula": "Co", "space_group": "Fm-3m", "lattice_lengths_A": [3.502, 3.502, 3.502], "face": "(100)", "cells_in_the_ending": 1, "outer_planes_before_relaxing": "Co, Co at 1.8 Å", "note": "The lattice lengths are the unstrained crystal's, and the bare levels the strained film's.", "bare_work_function_eV": 4.37}, "fit": "5 cells of Co(100) on 2 of ScF₃(100), with [031] along [011], in 32.5 Å² and 75 atoms; the film is strained by +3.0% and +3.0% in the plane and −3.3% along its normal", "values": {"electron_barrier_eV": 1.63, "hole_barrier_eV": 7.16, "work_of_separation_J_per_m2": 0.52, "shortest_distance_across_A": 2.12, "interface_dipole_eV": -0.42}, "standard_errors": {}, "definitions": {"electron_barrier_eV": "The substrate's conduction edge less the Fermi level.", "hole_barrier_eV": "The Fermi level less the substrate's valence edge.", "work_of_separation_J_per_m2": "The energy to part the interface into two relaxed slabs, with the film still strained.", "shortest_distance_across_A": "The shortest distance between an atom of the substrate and one of the film.", "interface_dipole_eV": "How far joining raises the film's levels against the substrate's, from where a common vacuum level puts them."}, "search": ["the learned potential PET-MAD, with D3's dispersion, relaxed 32 placings, and has a work of separation of 0.69 J/m² for this one", "ScF₃(100) is made neutral by a partly filled outer plane, and ends, before relaxing and in 2 cells of its face, in F, Sc₂F₄ at 2.0 Å", "the potential has no spin, and was given Ni in place of Co", "in the search, ferromagnetic Co kept its bulk's structure throughout"], "other_endings": [], "bonding": "shortest distance across 2.12 Å (Co–F, the film's atom first); contacts within 1.17 times their covalent radii and 0.7 Å of both atoms' shortest: Co–F 6.2 per nm² at 2.12 Å", "structure": {"cell_A": [[4.032, 4.032, 0.0], [-4.032, 4.032, 0.0], [0.0, 0.0, 44.8]], "symbols": "F Sc F F Sc F F F F Sc F F Sc F F F F Sc F F Sc F F F F Sc F F Sc F F F F Sc F F Sc F F F Co Co Co Co Co Co Co Co Co Co Co Co Co Co Co Co Co Co Co Co Co Co Co Co Co Co Co Co Co Co Co Co Co Co Co", "substrate_atoms": 40, "positions_from_the_learned_potential_A": [[0.01, 0.03, 6.52], [-0.0, 8.06, 8.35], [1.97, 4.04, 8.43], [-0.02, 6.0, 8.43], [-0.0, 4.03, 8.65], [-1.97, 4.02, 8.45], [0.01, 2.06, 8.45], [4.03, 4.03, 10.55], [0.0, 4.04, 10.57], [0.0, 0.0, 12.57], [2.02, 4.03, 12.57], [-0.0, 6.05, 12.57], [0.0, 4.03, 12.57], [-2.02, 4.03, 12.57], [0.0, 2.02, 12.57], [0.0, 0.0, 14.58], [0.0, 4.03, 14.58], [0.0, 0.0, 16.6], [2.02, 4.03, 16.6], [-0.0, 6.05, 16.6], [0.0, 4.03, 16.6], [-2.02, 4.03, 16.6], [0.0, 2.02, 16.6], [0.0, 0.0, 18.61], [0.0, 4.03, 18.61], [0.0, 0.0, 20.63], [2.02, 4.03, 20.63], [-0.0, 6.05, 20.63], [0.0, 4.03, 20.63], [-2.02, 4.03, 20.63], [0.0, 2.02, 20.63], [-0.0, 0.02, 22.73], [0.0, 4.02, 22.66], [0.0, 8.06, 24.69], [2.03, 4.14, 24.75], [-0.11, 6.06, 24.72], [0.0, 4.02, 24.62], [-2.03, 3.91, 24.74], [0.11, 1.99, 24.77], [-0.01, 4.07, 26.59], [-0.41, 6.92, 38.28], [0.4, 5.3, 36.58], [-0.41, 6.92, 34.89], [0.4, 5.3, 33.2], [-0.41, 6.92, 31.5], [0.4, 5.3, 29.81], [-0.41, 6.92, 28.11], [-2.02, 2.08, 38.28], [2.82, 4.5, 36.58], [-2.02, 2.08, 34.89], [2.82, 4.5, 33.2], [-2.02, 2.08, 31.5], [2.82, 4.5, 29.81], [-2.02, 2.08, 28.11], [-1.21, 4.5, 38.28], [-0.41, 2.88, 36.58], [-1.21, 4.5, 34.89], [-0.41, 2.88, 33.2], [-1.21, 4.5, 31.5], [-0.41, 2.88, 29.81], [-1.21, 4.5, 28.11], [1.2, 3.69, 38.28], [2.01, 2.08, 36.58], [1.2, 3.69, 34.89], [2.01, 2.08, 33.2], [1.2, 3.69, 31.5], [2.01, 2.08, 29.81], [1.2, 3.69, 28.11], [0.4, 1.27, 38.28], [-2.83, 3.69, 36.58], [0.4, 1.27, 34.89], [-2.83, 3.69, 33.2], [0.4, 1.27, 31.5], [-2.83, 3.69, 29.81], [0.4, 1.27, 28.11]], "relaxed_positions_A": [[0.01, 0.03, 6.52], [-0.0, 8.06, 8.35], [1.97, 4.04, 8.43], [-0.02, 6.0, 8.43], [-0.0, 4.03, 8.65], [-1.97, 4.02, 8.45], [0.01, 2.06, 8.45], [4.03, 4.03, 10.55], [0.0, 4.04, 10.57], [0.0, 0.0, 12.57], [2.02, 4.03, 12.57], [0.0, 6.05, 12.57], [0.0, 4.03, 12.57], [-2.02, 4.03, 12.57], [0.0, 2.02, 12.57], [0.0, 0.0, 14.58], [0.0, 4.03, 14.58], [0.0, 0.0, 16.6], [2.02, 4.03, 16.6], [0.0, 6.05, 16.6], [0.0, 4.03, 16.6], [-2.02, 4.03, 16.6], [0.0, 2.02, 16.6], [0.0, 0.0, 18.61], [0.0, 4.03, 18.61], [0.0, 0.0, 20.63], [2.02, 4.03, 20.63], [0.0, 6.05, 20.63], [0.0, 4.03, 20.63], [-2.02, 4.03, 20.63], [0.0, 2.02, 20.63], [0.0, 0.01, 22.67], [0.0, 4.02, 22.61], [0.0, 8.06, 24.69], [2.03, 4.14, 24.64], [-0.11, 6.06, 24.64], [0.0, 4.03, 24.61], [-2.03, 3.91, 24.64], [0.12, 2.0, 24.69], [-0.01, 4.08, 26.53], [-0.41, 6.91, 38.26], [0.4, 5.3, 36.57], [-0.41, 6.91, 34.87], [0.4, 5.3, 33.18], [-0.41, 6.92, 31.5], [0.39, 5.3, 29.82], [-0.41, 6.94, 28.17], [-2.02, 2.08, 38.26], [2.82, 4.5, 36.57], [-2.02, 2.08, 34.87], [2.82, 4.5, 33.18], [-2.02, 2.08, 31.5], [2.82, 4.49, 29.82], [-2.02, 2.08, 28.21], [-1.21, 4.5, 38.26], [-0.41, 2.88, 36.57], [-1.21, 4.5, 34.87], [-0.41, 2.88, 33.18], [-1.22, 4.5, 31.5], [-0.4, 2.88, 29.82], [-1.23, 4.52, 28.2], [1.2, 3.69, 38.26], [2.01, 2.08, 36.57], [1.2, 3.69, 34.87], [2.01, 2.08, 33.18], [1.21, 3.69, 31.5], [2.01, 2.08, 29.82], [1.23, 3.67, 28.2], [0.4, 1.27, 38.26], [-2.83, 3.69, 36.57], [0.4, 1.27, 34.87], [-2.83, 3.69, 33.18], [0.4, 1.27, 31.5], [-2.83, 3.7, 29.82], [0.39, 1.24, 28.17]], "largest_force_eV_per_A": 0.07}, "notes_on_the_results": {"known_limit": "Against measurements of liquid metals on crystals with a gap, this method's works of separation did worse than predicting no change. They are those of ideal, clean faces, and can be many times the measured ones, above all on diamond, SiC and nitrides. ", "warnings": ["ScF₃'s bare levels, and so the dipole, are those of its partly filled plane, and may be far from a real surface's. So may the line-up, where the crystals hardly bond."]}, "run_times": ["structure search with the learned potential PET-MAD and D3 (75 atoms): 108 s on 16 vCPUs (AMD EPYC).", "r²SCAN+rVV10 potentials and edges of a bulk crystal in our DFT code (4 atoms): 6 s on 16 vCPUs (AMD EPYC).", "HSE06 band edges of a bulk crystal in our DFT code (4 atoms): 5 s on 16 vCPUs (AMD EPYC).", "r²SCAN+rVV10 relaxation of a slab in our DFT code, 3 runs (35 to 75 atoms): 64 to 919 s each on 16 vCPUs (Intel Xeon).", "r²SCAN+rVV10 single point of a slab in our DFT code, 3 runs (35 to 75 atoms): 58 to 487 s each on 16 vCPUs (Intel Xeon)."]}